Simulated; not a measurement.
{"property": "segregation of a dopant, solute or vacancy to a planar fault", "host": "Ir", "host_structure": "fcc", "fault": "coherent twin boundary on (1 1 1)", "guest": "interstitial He", "series": ["Interstitials at the coherent twin boundary on (1 1 1) in fcc Ir"], "definition": "A segregation energy is that of the cell with the guest at a site, less that with it at the reference, 7.2 Å from the fault's middle. A negative one means that the fault binds the guest.", "method": "r²SCAN, with plane waves and PAW, in a fixed periodic cell of 192 sites, in which the faults lie 18 Å apart and the guest 9.4 Å from its images. The learned potential PET-MAD, which knows no charge, relaxed 11 starts, in the empty spheres near the fault and far from it. r²SCAN relaxed every atom from 3 starts, among them the potential's lowest forms, keeping each start's symmetry. The plane waves faded out smoothly about a cutoff of 570 eV, with Gaussian smearing of 0.2 eV, and energies are taken to zero width. It was relaxed on 4×4×1 k-points, and its energy is on 7×7×2. The DFT code's search for lower electronic states ran on each final structure, on the coarser mesh, and included magnetic ones. PBEsol and RPBE repeated the main sites as single points on r²SCAN's structures, at 330 and 330 eV. The structures were scaled by 0.996 for PBEsol and 1.011 for RPBE, which brings the pure host to that functional's own volume. There is no spin–orbit coupling, and no vibration or temperature. Neighbours are listed out to 3.32 Å, or to 1.22 times the nearest one's distance if that is more.", "known_errors": "These segregation energies haven't been checked against measurements. Wider or longer cells, or denser k-meshes, moved the energies of ten substitutional solutes in nonmagnetic elemental metals by 0.005 eV (5%) on average, and at most by 0.02. Larger cells weren't tried in compounds. A search with three times the starts and no symmetry changed one of 13 cases drawn at random, none of them an interstitial, by over 0.01 eV. That was Ni in TiN, by 0.06, which can leave its site in several directions. A metal's expansion is an estimate, corrected by the finer mesh's stress and a guessed stiffness, and can differ by 0.05 Å from its relaxed structure's.", "segregation_energy_on_the_lowest_site_found_in_the_fault's_own_layers_eV": {"r2SCAN": -0.123, "PBEsol": -0.091, "RPBE": -0.112}, "agreement": "The methods agree on the sign. They span 0.032, or 29% of their mean size.", "sites": [{"height_ang": 1.07, "segregation_energy_eV": {"r2SCAN": -0.123, "PBEsol": -0.091, "RPBE": -0.112}, "r2SCAN": {"neighbours_ang": "1 Ir at 1.716, 2 Ir at 1.994, 2 Ir at 2.325, 1 Ir at 2.518, 1 Ir at 2.728, 2 Ir at 3.048", "bader_charge_e": -0.1, "segregation_on_the_coarser_mesh_eV": -0.154}}, {"height_ang": -3.42, "segregation_energy_eV": {"r2SCAN": 0.092}, "r2SCAN": {"neighbours_ang": "1 Ir at 1.750, 2 Ir at 1.918, 2 Ir at 2.401, 1 Ir at 2.516, 1 Ir at 2.626, 2 Ir at 3.084", "bader_charge_e": -0.1, "segregation_on_the_coarser_mesh_eV": 0.063}}, {"height_ang": -7.15, "role": "the reference", "stands_at_eV": 0.0, "r2SCAN": {"neighbours_ang": "2 Ir at 1.756, 1 Ir at 2.171, 1 Ir at 2.232, 2 Ir at 2.514, 1 Ir at 2.736, 1 Ir at 2.775", "bader_charge_e": -0.1}}], "relaxation_volume_at_the_reference_from_the_cell's_pressure_r2SCAN_ang3": 7.6, "clean_fault_r2SCAN": {"energy_mJ_per_m2": 203, "expansion_along_the_normal_ang": 0.0, "volume_for_each_site_ang3": 14.22}, "perfect_crystal_r2SCAN": {"space_group": "Fm-3m (225)", "unstrained_cell_to_which_the_indices_refer": {"a_ang": 3.845, "b_ang": 3.845, "c_ang": 3.845, "alpha": 90.0, "beta": 90.0, "gamma": 90.0}, "bulk_modulus_at_fixed_shape_and_sites_GPa": 377}, "structures_r2SCAN": {"about": "The atoms are those nearest the guest, in Å from it, with z along the fault's normal.", "cell_ang": [[8.157, -4.709, 0.0], [0.0, 9.419, 0.0], [0.0, 0.0, 35.528]], "at_a_height_of_1.07_ang": ["He 0.000 0.000 0.000", "Ir 0.000 1.100 -1.317", "Ir -1.496 0.140 1.310", "Ir 1.496 0.140 1.310", "Ir -1.400 -1.481 -1.118", "Ir 1.400 -1.481 -1.118", "Ir 0.000 -2.226 1.177", "Ir 0.000 2.470 1.159", "Ir 2.703 0.925 -1.062", "Ir -2.703 0.925 -1.062", "Ir 0.000 -0.646 3.398", "Ir -1.373 0.143 -3.345", "Ir 1.373 0.143 -3.345", "Ir -2.717 -2.219 1.164", "Ir 2.717 -2.219 1.164", "Ir 1.369 3.310 -1.078", "Ir -1.369 3.310 -1.078", "Ir 2.709 2.502 1.163", "Ir -2.709 2.502 1.163", "Ir 0.000 -3.771 -1.067", "Ir 0.000 -2.198 -3.312", "Ir 1.356 1.725 3.400", "Ir -1.356 1.725 3.400", "Ir 0.000 2.544 -3.370", "Ir -2.743 -0.650 3.419", "Ir 2.743 -0.650 3.419", "Ir -1.357 -2.997 3.382", "Ir 1.357 -2.997 3.382", "Ir 2.733 -3.777 -1.076", "Ir -2.727 -2.205 -3.332"], "at_the_reference": ["He 0.000 0.000 0.000", "Ir 1.608 0.446 0.549", "Ir -1.607 0.446 0.549", "Ir 0.000 -2.104 0.533", "Ir 0.000 1.258 -1.844", "Ir -1.374 -1.174 -1.748", "Ir 1.374 -1.174 -1.748", "Ir 0.000 -0.399 2.707", "Ir 0.000 2.733 0.478", "Ir -2.715 -1.969 0.495", "Ir 2.715 -1.969 0.495", "Ir 2.728 1.195 -1.744", "Ir -2.728 1.195 -1.743", "Ir 1.356 1.966 2.733", "Ir -1.356 1.966 2.733", "Ir 2.738 -0.402 2.756", "Ir -2.738 -0.402 2.756", "Ir 0.000 -3.516 -1.733", "Ir 2.728 2.787 0.492", "Ir -2.728 2.787 0.492", "Ir 0.000 -0.382 -3.957", "Ir -1.359 -2.747 2.732", "Ir 1.359 -2.747 2.732", "Ir -1.362 3.543 -1.737", "Ir 1.362 3.543 -1.737", "Ir 1.373 -4.331 0.494", "Ir 4.077 -1.159 -1.739", "Ir -4.077 -1.159 -1.739", "Ir 1.373 1.984 -3.975", "Ir -1.373 1.983 -3.975"]}, "run_times": ["r²SCAN relaxation of the perfect crystal, in the DFT code (1 atoms): 14 s on 8 vCPUs (AMD EPYC).", "r²SCAN relaxation of a fault, with single points of it and of the perfect crystal, in the DFT code, in which at least one calculation stopped for want of memory (16 atoms): 831 s on 16 vCPUs (AMD EPYC).", "a search of a guest's sites and forms on the learned potential PET-MAD (192 atoms): 130 s on 16 vCPUs (AMD EPYC).", "r²SCAN runs of the wide cell without a guest, in the DFT code (192 atoms): 83 s on 16 vCPUs (AMD EPYC).", "r²SCAN runs of the wide cell without a guest, in the DFT code (192 atoms): 569 s on 32 vCPUs (AMD EPYC).", "r²SCAN relaxation and single point of a guest at one site, in the DFT code, 2 runs (193 atoms): 3,283 to 3,434 s each on 32 vCPUs (AMD EPYC).", "r²SCAN relaxation and single point of a guest at one site, in the DFT code (193 atoms): 169 s on one H100.", "PBEsol search for the perfect crystal's volume, in the DFT code (1 atoms): 5 s on 8 vCPUs (AMD EPYC).", "PBEsol single points on r²SCAN's structures, in the DFT code (193 atoms): 1,391 s on 32 vCPUs (AMD EPYC).", "PBEsol single points on r²SCAN's structures, in the DFT code (193 atoms): 2,980 s on 16 vCPUs (Intel Xeon).", "RPBE search for the perfect crystal's volume, in the DFT code (1 atoms): 4 s on 8 vCPUs (AMD EPYC).", "RPBE single points on r²SCAN's structures, in the DFT code (193 atoms): 2,181 s on 32 vCPUs (AMD EPYC).", "RPBE single points on r²SCAN's structures, in the DFT code (193 atoms): 1,744 s on 16 vCPUs (AMD EPYC)."]}